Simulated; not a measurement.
{"series": "Core-level shifts of the host's atoms around a guest on a site of Si next to vanadium (V, which isn't a vacancy) on a site of Si in 4H-SiC", "what_changes": "the guest and the charge, and with them at times the shape or the kind of site", "about": "These values are gathered from the members' own records, and the series may have further members that aren't given here. A pair of members is compared in the methods that have both. The methods disagree on it if two put it in opposite orders, each by more than any stated margin, and it's otherwise too close to tell if one is within that margin. Signs are counted likewise. A percentage is null where the mean size is within the margin. Agreement between methods doesn't show that they're right.", "quantities": [{"quantity": "the C 1s shift of any C that is bonded to H, or else of the defect's own C, or else of the one whose bonds it changes most, or if our count of bonds finds none, of the one within 5.5 Å that has the largest initial-state shift, against its own site in the perfect crystal (or, if it's on none, the mean of the sites), in eV", "methods_and_checks": ["Each is a ΔSCF shift in VASP, with a whole core hole, on r²SCAN's structure in a cell of 160 sites, and is positive for a higher binding energy. A small v is a vacancy. This method missed its lab check: r²SCAN's shifts of hosts' atoms were a mean 56% off those measured for the same bonds at surfaces, at interfaces and in films, mostly too large at charged defects and too small at neutral ones, and its shifts of guests were 89% off. That of Si–H in silicon had the wrong sign, and no metal's line was checked."], "members": [{"member": "Al_Si–V_Si(0)", "note": "The C is on or near a site of its own, 1.9 Å from the nearest part of the defect, and has 1 V at 1.88 Å, 2 Si at 1.88 Å and 1 Al at 2.03 Å. The site of Si that holds Al is of kind 2 of 2, which has 4 C at 1.89 to 1.90 Å in the perfect crystal. The site of Si that holds V is of kind 1 of 2, which has 4 C at 1.88 to 1.89 Å in the perfect crystal. Another C's initial-state shift in r²SCAN is the other way, +0.29 eV against this one's -0.02.", "r²SCAN": -0.34, "HSE06": -0.28, "PBEsol": -0.31}, {"member": "B_Si–V_Si(0)", "note": "The C is on or near a site of its own, 1.8 Å from the nearest part of the defect, and has 1 B at 1.82 Å, 1 V at 1.90 Å and 2 Si at 1.90 Å. The site of Si that holds B is of kind 2 of 2, which has 4 C at 1.89 to 1.90 Å in the perfect crystal. The site of Si that holds V is of kind 1 of 2, which has 4 C at 1.88 to 1.89 Å in the perfect crystal.", "r²SCAN": -0.16, "HSE06": -0.09, "PBEsol": -0.15}, {"member": "Be_Si–V_Si(-1)", "note": "The C is on or near a site of its own, 1.8 Å from the nearest part of the defect, and has 1 V at 1.83 Å, 2 Si at 1.85 to 1.86 Å and 1 Be at 2.05 Å. The site of Si that holds V is of kind 1 of 2, which has 4 C at 1.88 to 1.89 Å in the perfect crystal. The site of Si that holds Be is of kind 2 of 2, which has 4 C at 1.89 to 1.90 Å in the perfect crystal.", "r²SCAN": -0.94, "HSE06": -0.87, "PBEsol": -0.88}, {"member": "Ga_Si–V_Si(0)", "note": "The C is on or near a site of its own, 1.9 Å from the nearest part of the defect, and has 1 V at 1.87 Å, 2 Si at 1.87 Å and 1 Ga at 2.05 Å. The site of Si that holds Ga is of kind 2 of 2, which has 4 C at 1.89 to 1.90 Å in the perfect crystal. The site of Si that holds V is of kind 1 of 2, which has 4 C at 1.88 to 1.89 Å in the perfect crystal.", "r²SCAN": -0.25, "HSE06": -0.2, "PBEsol": -0.22}, {"member": "Ge_Si–V_Si(+1)", "note": "The C is on or near a site of its own, 1.9 Å from the nearest part of the defect, and has 2 Si at 1.89 Å, 1 V at 1.92 Å and 1 Ge at 1.99 Å. The site of Si that holds Ge is of kind 2 of 2, which has 4 C at 1.89 to 1.90 Å in the perfect crystal. The site of Si that holds V is of kind 1 of 2, which has 4 C at 1.88 to 1.89 Å in the perfect crystal.", "r²SCAN": 0.52, "HSE06": 0.58, "PBEsol": 0.5}, {"member": "Mg_Si–V_Si(-1)", "note": "The C is on or near a site of its own, 1.8 Å from the nearest part of the defect, and has 1 V at 1.82 Å, 2 Si at 1.86 Å and 1 Mg at 2.14 Å. The site of Si that holds Mg is of kind 1 of 2, which has 4 C at 1.88 to 1.89 Å in the perfect crystal. The site of Si that holds V is of kind 2 of 2, which has 4 C at 1.89 to 1.90 Å in the perfect crystal.", "r²SCAN": -0.93, "HSE06": -0.87, "PBEsol": -0.88}, {"member": "Sc_Si–V_Si(0)", "note": "The C is on or near a site of its own, 1.8 Å from the nearest part of the defect, and has 1 V at 1.83 Å, 2 Si at 1.87 Å and 1 Sc at 2.15 Å. The site of Si that holds Sc is of kind 1 of 2, which has 4 C at 1.88 to 1.89 Å in the perfect crystal. The site of Si that holds V is of kind 2 of 2, which has 4 C at 1.89 to 1.90 Å in the perfect crystal. Another C's initial-state shift in r²SCAN is the other way, +0.34 eV against this one's -0.04.", "r²SCAN": -0.45, "HSE06": -0.38, "PBEsol": -0.4}], "agreement": {"margin": 0.1, "all methods": {"on_each_member's_sign": {"agree": 6, "disagree": 0, "too_close_to_tell": 1}, "on_each_pair's_order": {"agree": 17, "disagree": 0, "too_close_to_tell": 4}}, "HSE06 against r²SCAN": {"on_each_member's_sign": {"agree": 6, "disagree": 0, "too_close_to_tell": 1}, "on_each_pair's_order": {"agree": 17, "disagree": 0, "too_close_to_tell": 4}, "mean_difference": 0.0629, "mean_absolute_difference_as_percent_of_the_mean_size": 12.3, "mean_absolute_difference_in_changes_between_members_as_percent_of_their_mean_size": 1.5}, "PBEsol against r²SCAN": {"on_each_member's_sign": {"agree": 7, "disagree": 0}, "on_each_pair's_order": {"agree": 17, "disagree": 0, "too_close_to_tell": 4}, "mean_difference": 0.03, "mean_absolute_difference_as_percent_of_the_mean_size": 7.0, "mean_absolute_difference_in_changes_between_members_as_percent_of_their_mean_size": 5.6}}}]}